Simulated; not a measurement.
{"material": "P-4m2 CdZnTe₂(100) [zincblende (110)] on F-43m ScAuSn(110)", "family": "junctions of semiconductors and insulators", "design": {"substrate": "ScAuSn", "film": "CdZnTe2", "fit": 1}, "method": "One abrupt interface between two stoichiometric slabs in vacuum, at 0 K, with the film strained to the substrate. Indices are on the axes of each space group's standard setting. Each crystal was relaxed beforehand in r²SCAN+rVV10 in VASP. The learned potential PET-MAD ranked its faces and endings, and with D3 chose the arrangement, and but for magnetic metals and some other magnets set the film's thinning and inner displacements and each slab's far face, which DFT holds as they are. r²SCAN+rVV10 in our DFT code (PAW, 480 eV, dipole correction) relaxed up to 6 Å on each side of the interface, and the same atoms of each slab alone, for up to three pairs of endings. The values are those of the pair with the highest work of separation less the cost of its two cuts, which is the potential's less what the bare slabs gain in DFT. Band edges are those of the unstrained bulk crystals in HSE06, plus any spin–orbit shift from r²SCAN in VASP, lined up by the atoms' potentials in each slab's middle, and followed to the interface along any field there.", "check_against_measurements": {"summary": "The valence offsets were compared with published measurements on 103 pairs, whatever face was measured, and the conduction offsets on 40, many of them derived from measured gaps. They were 0.91 and 0.93 eV off (root mean square). Half of the valence offsets were within 0.38 eV, but 19 missed by over 1 eV, and the worst by 3.9 eV. Sorted afterwards, those with a face that is said to be made neutral by a partly filled plane, or with a warning of a field, did no better than predicting no change, and those with a gap of over 6 eV were about 1.2 eV off. The work and the dipole are unchecked. About a fifth of the library was added after this comparison: most of its magnets, ordered alloys and semimetals, every crystal of over 24 atoms, and those with Pr, Nd or a noble gas.", "properties": {"valence offset": {"bar": "missed, with a mean error in a change of 0.92 eV, against a bar of 0.35 and 1.76 for predicting no change", "least_change_taken_as_resolved": "0.95 eV"}, "conduction offset": {"bar": "missed, with a mean error in a change of 0.70 eV, against a bar of 0.35 and 1.42 for predicting no change", "least_change_taken_as_resolved": "0.95 eV"}}}, "known_limit": "Our DFT code often warns that a k-mesh, which is shifted off Γ, lacks the crystal's symmetry. For 107 bulk crystals with that warning, the HSE06 gaps were within 0.1 eV of VASP's. Its effect on the slabs is untested.", "warnings": ["Under this face, CdZnTe₂'s ordered cell has planes with unlike shares of Cd and Zn, where a random alloy's are alike. So its bare levels and the values belong to this ordering and ending, and needn't be the alloy's.", "CdZnTe₂ is a small ordered cell, which stands for a crystal whose mixed atoms are usually disordered. Its gap and band edges may differ from a random one's by a few tenths of an eV.", "Nothing tests how far the two crystals would react in time, or whether this interface could be grown. Other faces, endings or oxygen contents can give very different values."], "substrate": {"formula": "ScAuSn", "space_group": "F-43m", "lattice_lengths_A": [6.45, 6.45, 6.45], "face": "(110)", "cells_in_the_ending": 1, "outer_planes_before_relaxing": "ScAuSn, ScAuSn at 2.3 Å", "on_the_relaxed_bare_face": "each element's outermost atom lies at a depth of 0.0 Å for Sn, 0.3 Å for Sc and 0.3 Å for Au", "hse06_gap_eV": 0.16, "r2scan_rvv10_gap_without_spin_orbit_coupling_eV": 0.22, "spin_orbit_coupling_included": true, "bare_ionisation_energy_eV": 4.16, "bare_electron_affinity_eV": 4.01}, "film": {"formula": "CdZnTe2", "space_group": "P-4m2", "lattice_lengths_A": [4.431, 4.431, 6.381], "face": "(100)", "cells_in_the_ending": 1, "outer_planes_before_relaxing": "ZnTe, CdTe at 2.2 Å", "on_the_relaxed_bare_face": "each element's outermost atom lies at a depth of 0.0 Å for Te, 0.8 Å for Zn and 2.3 Å for Cd", "note": "The lattice lengths are the unstrained crystal's, and the bare levels the strained film's.", "hse06_gap_eV": 1.53, "r2scan_rvv10_gap_without_spin_orbit_coupling_eV": 1.36, "spin_orbit_coupling_included": true, "bare_ionisation_energy_eV": 5.45, "bare_electron_affinity_eV": 3.92}, "fit": "1 cell of CdZnTe₂(100) on 1 of ScAuSn(110), with [010] along [1-10], in 29.4 Å² and 50 atoms; the film is strained by +2.9% and +1.1% in the plane and −1.2% along its normal", "values": {"valence_offset_eV": -1.4, "conduction_offset_eV": -0.03, "work_of_separation_J_per_m2": 1.59, "shortest_distance_across_A": 2.6, "interface_dipole_eV": -0.11, "alignment": "between types I and II, as the two conduction edges are nearly level"}, "standard_errors": {}, "definitions": {"valence_offset_eV": "The film's valence edge less the substrate's.", "conduction_offset_eV": "The film's conduction edge less the substrate's.", "work_of_separation_J_per_m2": "The energy to part the interface into two relaxed slabs, with the film still strained.", "shortest_distance_across_A": "The shortest distance between an atom of the substrate and one of the film.", "interface_dipole_eV": "How far joining raises the film's levels against the substrate's, from where a common vacuum level puts them."}, "search": ["the learned potential PET-MAD, with D3's dispersion, relaxed 32 placings of 2 pairs of endings, and has a work of separation of 1.60 J/m² for this one", "ScAuSn ends, before relaxing and in one cell of its face, in ScAuSn, ScAuSn at 2.3 Å", "CdZnTe₂ ends, before relaxing and in one cell of its face, in ZnTe, CdTe at 2.2 Å", "CdZnTe₂'s indices are on its ordered cell's axes, and its (100) is the (110) face of its parent zincblende"], "other_endings": ["in the same DFT with CdZnTe₂ ending in CdTe, ZnTe at 2.2 Å, which ranks 0.07 J/m² behind: valence offset −1.38 eV, conduction offset −0.01 eV, dipole −0.22 eV and work of separation 1.51 J/m², with a bare ionisation energy of 5.33 eV for CdZnTe₂ and Cd–Sn nearest across (its joined cell's furthest atom, of Cd, moved 0.20 Å)"], "bonding": "shortest distance across 2.60 Å (Zn–Sn, the film's atom first); contacts within 1.17 times their covalent radii and 0.7 Å of both atoms' shortest: Zn–Sn 3.4 per nm² at 2.60 Å, Te–Au 3.4 per nm² at 2.86 Å, Zn–Sc 3.4 per nm² at 2.87 Å, Te–Sc 6.8 per nm² at 3.15–3.16 Å", "structure": {"cell_A": [[4.561, 0.0, 0.0], [0.0, 6.45, 0.0], [0.0, 0.0, 56.0]], "symbols": "Sc Au Sn Sc Au Sn Sc Au Sn Sc Au Sn Sc Au Sn Sc Au Sn Sc Au Sn Sc Au Sn Sc Au Sn Sc Au Sn Cd Te Zn Te Cd Te Zn Te Cd Te Zn Te Cd Te Zn Te Cd Te Zn Te", "substrate_atoms": 30, "positions_from_the_learned_potential_A": [[2.28, 3.28, 6.96], [4.56, 4.96, 6.91], [2.28, 0.13, 6.63], [0.0, 0.0, 9.13], [2.28, 1.58, 9.15], [4.56, 3.2, 9.14], [2.28, 3.22, 11.42], [0.0, 4.84, 11.42], [2.28, 0.0, 11.42], [4.56, 0.0, 13.7], [2.28, 1.61, 13.7], [0.0, 3.22, 13.7], [2.28, 3.22, 15.98], [4.56, 4.84, 15.98], [2.28, 0.0, 15.98], [0.0, 0.0, 18.26], [2.28, 1.61, 18.26], [4.56, 3.22, 18.26], [2.28, 3.22, 20.55], [0.0, 4.84, 20.55], [2.28, 0.0, 20.55], [0.0, 0.0, 22.83], [2.28, 1.61, 22.83], [0.0, 3.22, 22.83], [2.28, 3.23, 25.11], [4.56, 4.82, 25.1], [2.28, 6.42, 25.07], [4.55, 6.43, 27.37], [2.27, 1.66, 27.26], [4.55, 3.2, 27.38], [2.24, 2.15, 48.68], [4.52, 3.55, 49.37], [4.53, 4.88, 47.11], [2.24, 6.33, 47.08], [2.25, 1.68, 44.89], [4.53, 3.38, 44.89], [4.53, 4.9, 42.7], [2.25, 6.34, 42.7], [2.25, 1.68, 40.51], [4.53, 3.38, 40.51], [4.53, 4.9, 38.32], [2.25, 6.34, 38.32], [2.25, 1.68, 36.13], [4.53, 3.38, 36.13], [4.53, 4.92, 34.0], [2.25, 6.34, 33.92], [2.26, 1.67, 31.74], [4.54, 3.35, 31.83], [4.54, 4.62, 29.58], [2.26, 6.34, 29.51]], "relaxed_positions_A": [[2.28, 3.28, 6.96], [4.56, 4.96, 6.91], [2.28, 0.13, 6.63], [0.0, 0.0, 9.13], [2.28, 1.58, 9.15], [4.56, 3.2, 9.14], [2.28, 3.22, 11.42], [0.0, 4.84, 11.42], [2.28, 0.0, 11.42], [4.56, 0.0, 13.7], [2.28, 1.61, 13.7], [0.0, 3.22, 13.7], [2.28, 3.22, 15.98], [4.56, 4.84, 15.98], [2.28, 0.0, 15.98], [0.0, 0.0, 18.26], [2.28, 1.61, 18.26], [4.56, 3.22, 18.26], [2.28, 3.22, 20.55], [0.0, 4.84, 20.55], [2.28, 0.0, 20.55], [0.0, 0.0, 22.83], [2.28, 1.61, 22.83], [0.0, 3.22, 22.83], [2.28, 3.23, 25.11], [4.56, 4.84, 25.11], [2.28, 6.42, 25.07], [4.56, 6.43, 27.37], [2.27, 1.64, 27.27], [4.56, 3.2, 27.39], [2.25, 2.14, 48.7], [4.53, 3.54, 49.4], [4.53, 4.87, 47.14], [2.25, 6.32, 47.11], [2.25, 1.67, 44.92], [4.53, 3.37, 44.92], [4.54, 4.89, 42.73], [2.25, 6.33, 42.73], [2.25, 1.67, 40.54], [4.53, 3.37, 40.54], [4.54, 4.89, 38.35], [2.25, 6.33, 38.35], [2.25, 1.67, 36.16], [4.53, 3.37, 36.16], [4.54, 4.93, 34.01], [2.26, 6.35, 33.95], [2.26, 1.69, 31.74], [4.54, 3.36, 31.86], [4.55, 4.59, 29.58], [2.27, 6.36, 29.55]], "largest_force_eV_per_A": 0.023}, "run_times": ["structure search with the learned potential PET-MAD and D3 (50 atoms): 119 s on 16 vCPUs (AMD EPYC).", "r²SCAN+rVV10 potentials and edges of a bulk crystal in our DFT code, 2 runs (3 to 4 atoms): 4 to 5 s each on 16 vCPUs (AMD EPYC).", "HSE06 band edges of a bulk crystal in our DFT code, 2 runs (3 to 4 atoms): 8 to 10 s each on 16 vCPUs (AMD EPYC).", "r²SCAN+rVV10 relaxation of a slab in our DFT code, 5 runs (20 to 50 atoms): 22 to 230 s each on 16 vCPUs (AMD EPYC, Intel Xeon).", "r²SCAN+rVV10 single point of a slab in our DFT code, 5 runs (20 to 50 atoms): 22 to 56 s each on 16 vCPUs (AMD EPYC, Intel Xeon)."]}